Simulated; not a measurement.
{"property": "ideal tensile strength", "host": "Cu", "host_structure": "fcc", "load": "tension along [1 1 0]", "guest": "Li on 1 of 16 Cu sites", "cell": "Cu15Li", "series": ["The ideal strength of fcc Cu in tension along [1 1 0], with a guest on 1 of 16 Cu sites", "The ideal strength of fcc Cu in tension along [1 1 0], by its share of Li on Cu sites"], "definition": "The crystal is stretched along [1 1 0], which is z, with its atoms and the other five stresses relaxed. The x axis is along [0 0 1]. The guests form an ordered, neutral superlattice, whether or not so much would dissolve. Its planes of guests can set the peak, so a random solution's strength may be quite different. The ideal strength is the first peak of the true stress against the engineering strain, along a path that keeps the cell's periodicity and the symmetry that the load leaves. It is an upper bound for a crystal with no defects, and real ones usually fail far below it.", "method": "r²SCAN, PBEsol and RPBE each relaxed the crystal and followed its own path, in VASP 6.6.1 (a patched build), in a cell of 16 atoms with 729 k-points and Methfessel–Paxton smearing of 0.5 eV. All values are from plane waves to 600 eV and the PAW datasets Cu_GW and Li_sv_GW. Stresses were corrected for the basis's Pulay stress. An optimiser of ours relaxed whatever the load's symmetry leaves free, until what was left should change the stress by about 1% or 0.02 GPa, though a point, even the peak, can be some 6% high where the crystal is about to give way. The highest point was then nudged, within that symmetry, and relaxed again more tightly. A fall of under 2% or 0.12 GPa isn't counted as a peak. The peak is the highest calculated point, so its strain can be off by half a step, and its stress can be about 2% low. The runs had no spin. With no load, the cell was also relaxed from a shake, which found nothing over 0.015 eV lower. The pure host's path, on its own usual k-mesh, was tested near its highest stress, and further back if it was unstable there. The test took the phonons by finite displacements (Phonopy), at the 32 wavevectors of a supercell of 32 atoms with 288 k-points, and long waves in every direction from the elastic constants under that stress. It misses instabilities at other wavevectors, and any that has healed by that strain. Wavevectors are in the conventional cell's reciprocal vectors. There is no spin–orbit coupling, zero-point motion or temperature.", "known_errors": "Values of this sort haven't been checked against measurements. In a sample of cases, a finer k-mesh with less smearing moved most peaks by under 1%, but several metals' by up to 7%. Where a curve pauses, the mesh can also decide whether that pause counts as the first peak, and so change the value severalfold. Single points in a second code, our DFT code, on the same structures gave most peak stresses within 2%, and all over 1 GPa within 6%. A metal's first slope is less certain than its peak. In tests of a metal with a guest, the finer mesh moved changes from the pure host of under 20% by up to 2 percentage points, so a smaller change means little.", "peak_stress_GPa": {"r2SCAN": 5.05, "PBEsol": 5.27, "RPBE": 4.15}, "strain_at_the_peak_percent": {"r2SCAN": 7.5, "PBEsol": 7.5, "RPBE": 7.5}, "how_the_path_ends": {"r2SCAN, PBEsol and RPBE": "The stress passes through a smooth peak."}, "earlier_instability": "Whether a distortion that the path forbids sets in earlier wasn't tested. In r²SCAN, in the pure host, no tested phonon or long wave is clearly unstable at a strain of 6.2%, where the stress is 98% of its highest.", "pure_host_peak_stress_on_the_same_k_points_GPa": {"r2SCAN": 5.43, "PBEsol": 5.67, "RPBE": 4.43}, "agreement_on_the_change": "The methods agree on the sign. They span 0.8 percentage points, or 12% of their mean size.", "unstrained_crystal": {"space_group": "Im-3m (229)", "conventional_cell_to_which_the_indices_refer_as_a_mean_over_the_supercell": {"r2SCAN": {"a_ang": 3.576}, "PBEsol": {"a_ang": 3.565}, "RPBE": {"a_ang": 3.677}}, "volume_that_the_guest_adds_good_to_about_1_r2SCAN_ang3": 0.5, "structure_r2SCAN": {"cell_ang": [[3.576, 0.0, 5.058], [3.576, -5.058, 0.0], [3.576, 5.058, 0.0]], "atoms_ang": ["Cu 1.793 1.268 1.268", "Cu 3.576 2.529 2.529", "Cu 5.360 3.790 3.790", "Cu 1.793 -1.268 1.268", "Cu 3.576 0.000 2.523", "Cu 5.369 1.268 3.790", "Cu 3.576 2.523 0.000", "Cu 3.576 -2.529 2.529", "Cu 5.369 -1.268 3.790", "Cu 3.576 0.000 0.000", "Cu 5.360 1.268 1.268", "Cu 5.360 -3.790 3.790", "Cu 3.576 -2.523 0.000", "Cu 5.360 -1.268 1.268", "Cu 7.153 0.000 2.535", "Li 0.000 0.000 0.000"]}}, "path_r2SCAN": {"columns": ["strain_percent", "stress_GPa", "energy_meV_per_atom", "volume_change_percent", "strain_along_x_percent", "strain_along_y_percent", "the_Cu–Li_bond_that_stretches_most_ang"], "rows": ["0.0 | 0.04 | 0.0 | 0.0 | 0.0 | 0.0 | 2.535", "1.0 | 1.34 | 0.5 | 0.3 | -0.8 | 0.2 | 2.563", "2.5 | 2.95 | 2.8 | 0.7 | -2.2 | 0.4 | 2.604", "5.0 | 4.54 | 9.5 | 1.3 | -4.5 | 1.0 | 2.671", "6.2 | 4.95 | 13.6 | 1.4 | -5.8 | 1.3 | 2.703", "7.5 | 5.05 | 17.9 | 1.5 | -7.2 | 1.7 | 2.735", "8.1 | 5.01 | 20.0 | 1.6 | -7.9 | 2.0 | 2.751", "8.8 | 4.8 | 22.0 | 1.6 | -8.7 | 2.3 | 2.767", "10.0 | 4.27 | 25.8 | 1.5 | -10.4 | 2.9 | 2.797"]}, "path_PBEsol_strain_percent_and_stress_GPa": "0.0 -0.01; 1.0 1.37; 2.5 3.02; 5.0 4.77; 6.2 5.16; 7.5 5.27; 8.8 5.1; 10.0 4.5", "path_RPBE_strain_percent_and_stress_GPa": "0.0 -0.02; 1.0 1.06; 2.5 2.38; 5.0 3.66; 6.2 3.99; 7.5 4.15; 8.8 4.02; 10.0 3.64", "at_the_highest_stress_r2SCAN": {"space_group": "Fmmm (69)", "stresses_xx_yy_zz_yz_xz_xy_GPa_tension_positive": [0.0, 0.0, 5.05, 0.0, 0.0, 0.0], "bonds_in_the_cell_with_their_lengths_unstrained_and_here_ang": ["2 Cu–Li: 2.54 to 2.74", "4 Cu–Cu: 2.52 to 2.71", "4 Cu–Cu: 2.53 to 2.72", "4 Cu–Cu: 2.54 to 2.73", "2 Cu–Cu: 2.52 to 2.70", "2 Cu–Li: 2.54 to 2.59", "4 Cu–Cu: 2.52 to 2.56", "6 more sets", "8 Cu–Li: 2.54 to 2.51", "8 Cu–Cu: 2.53 to 2.50", "16 Cu–Cu: 2.52 to 2.49"], "structure": {"cell_ang": [[3.32, 0.0, 5.437], [3.32, -5.145, 0.0], [3.32, 5.145, 0.0]], "atoms_ang": ["Cu 1.658 1.291 1.364", "Cu 3.320 2.572 2.719", "Cu 4.982 3.854 4.073", "Cu 1.658 -1.291 1.364", "Cu 3.320 0.000 2.702", "Cu 4.978 1.291 4.073", "Cu 3.320 2.555 0.000", "Cu 3.320 -2.572 2.719", "Cu 4.978 -1.291 4.073", "Cu 3.320 0.000 0.000", "Cu 4.982 1.291 1.364", "Cu 4.982 -3.854 4.073", "Cu 3.320 -2.555 0.000", "Cu 4.982 -1.291 1.364", "Cu 6.640 0.000 2.735", "Li 0.000 0.000 0.000"]}}, "run_times": ["r²SCAN relaxation of the crystal, in VASP, 2 runs (1 atoms): 19 to 227 s each on 16 vCPUs (AMD EPYC).", "r²SCAN relaxations of the crystal with its guest, in VASP (16 atoms): 1,146 s on 32 vCPUs (AMD EPYC).", "r²SCAN relaxations along the path, in VASP, 5 runs (16 atoms): 1,649 to 2,187 s each on 32 vCPUs (AMD EPYC).", "r²SCAN relaxations along the path, in VASP, 3 runs (1 atoms): 494 to 1,448 s each on 16 vCPUs (AMD EPYC).", "r²SCAN phonons and stiffness of the unstrained crystal, in VASP (32 atoms): 7,975 s on 32 vCPUs (AMD EPYC).", "r²SCAN phonons and stiffness of the strained crystal, in VASP (32 atoms): 3,327 s on 32 vCPUs (AMD EPYC).", "PBEsol relaxation of the crystal, in VASP (16 atoms): 194 s on 32 vCPUs (Intel Xeon).", "PBEsol relaxations along the path, in VASP, 3 runs (16 atoms): 1,346 to 1,620 s each on 32 vCPUs (AMD EPYC).", "RPBE relaxation of the crystal, in VASP (16 atoms): 391 s on 32 vCPUs (AMD EPYC).", "RPBE relaxations along the path, in VASP, 3 runs (16 atoms): 1,498 to 1,772 s each on 32 vCPUs (AMD EPYC).", "PBEsol relaxation of the crystal, in VASP (1 atoms): 31 s on 16 vCPUs (AMD EPYC).", "PBEsol relaxations along the path, in VASP (1 atoms): 369 s on 16 vCPUs (AMD EPYC).", "RPBE relaxation of the crystal, in VASP (1 atoms): 19 s on 16 vCPUs (AMD EPYC).", "RPBE relaxations along the path, in VASP (1 atoms): 271 s on 16 vCPUs (AMD EPYC)."]}